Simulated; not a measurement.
{"series": "Adsorption of the radicals CH3, NH2, OH and F on α-cristobalite SiO₂(101) with 4.9 F per nm²", "what_changes": "the element", "about": "These values are gathered from the members' own records, and the series may have further members that aren't given here. A pair of members is compared in the methods that have both. The methods disagree on it if two put it in opposite orders, each by more than any stated margin, and it's otherwise too close to tell if one is within that margin. Signs are counted likewise. A percentage is null where the mean size is within the margin. Agreement between methods doesn't show that they're right.", "quantities": [{"quantity": "adsorption energy, in eV", "methods_and_checks": ["Plane-wave PAW DFT, with one adsorbate in a periodic slab's cell. A learned potential proposed the poses, r²SCAN+rVV10 relaxed the best, and the other functionals took its lowest structure, which they relaxed again on metals and left as it was elsewhere, so another form may be lower in them. Each value is for the lowest structure found in which the adsorbate stays whole, counted from the clean slab and the free adsorbate, and is negative for binding. A member that reacted in every start, or in effect in its lowest structure, is missing. Reactions weren't searched for and no barrier was calculated, so a member with no remark on a lower product may be only metastable too. Members can also differ in their cell, as each one's coverage shows, and unlike surfaces in their slab's thickness and in how fully they're ended."], "members": [{"member": "NH2", "note": "0.6 per nm²; no bond to the surface; its class is unchecked against measurements", "r²SCAN+rVV10": -0.3, "rev-vdW-DF2": -0.25, "RPBE-D3": -0.24, "HSE06-D3": -0.27, "ωB97M-V": -0.29}, {"member": "OH", "note": "0.6 per nm²; no bond to the surface; its class is unchecked against measurements", "r²SCAN+rVV10": -0.29, "rev-vdW-DF2": -0.25, "RPBE-D3": -0.18, "HSE06-D3": -0.17, "ωB97M-V": -0.23}, {"member": "F", "note": "0.6 per nm²; F bonded to the surface's Si at 1.57 Å, with 1 Si–O bond of the slab opened; its class is unchecked against measurements", "r²SCAN+rVV10": -1.02, "rev-vdW-DF2": -1.13, "RPBE-D3": -1.03, "HSE06-D3": -0.76, "ωB97M-V": -0.82}], "agreement": {"margin": 0.05, "all methods": {"on_each_member's_sign": {"agree": 3, "disagree": 0}, "on_each_pair's_order": {"agree": 2, "disagree": 0, "too_close_to_tell": 1}}, "rev-vdW-DF2 against r²SCAN+rVV10": {"on_each_member's_sign": {"agree": 3, "disagree": 0}, "on_each_pair's_order": {"agree": 2, "disagree": 0, "too_close_to_tell": 1}, "mean_difference": -0.00667, "mean_absolute_difference_as_percent_of_the_mean_size": 12.4, "mean_absolute_difference_in_changes_between_members_as_percent_of_their_mean_size": 21.9}, "RPBE-D3 against r²SCAN+rVV10": {"on_each_member's_sign": {"agree": 3, "disagree": 0}, "on_each_pair's_order": {"agree": 2, "disagree": 0, "too_close_to_tell": 1}, "mean_difference": 0.0533, "mean_absolute_difference_as_percent_of_the_mean_size": 11.2, "mean_absolute_difference_in_changes_between_members_as_percent_of_their_mean_size": 16.4}, "HSE06-D3 against r²SCAN+rVV10": {"on_each_member's_sign": {"agree": 3, "disagree": 0}, "on_each_pair's_order": {"agree": 2, "disagree": 0, "too_close_to_tell": 1}, "mean_difference": 0.137, "mean_absolute_difference_as_percent_of_the_mean_size": 25.5, "mean_absolute_difference_in_changes_between_members_as_percent_of_their_mean_size": 31.5}, "ωB97M-V against r²SCAN+rVV10": {"on_each_member's_sign": {"agree": 3, "disagree": 0}, "on_each_pair's_order": {"agree": 2, "disagree": 0, "too_close_to_tell": 1}, "mean_difference": 0.09, "mean_absolute_difference_as_percent_of_the_mean_size": 16.8, "mean_absolute_difference_in_changes_between_members_as_percent_of_their_mean_size": 26.0}}}]}